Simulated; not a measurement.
{"material": "amorphous Al₅₈La₃₃Si₉ oxide", "family": "silicate, aluminate and oxynitride glasses", "design": {"Al": 58, "Mg": 0, "Sr": 0, "La": 33, "Y": 0, "Sc": 0, "Ta": 0, "Ti": 0, "nitrogen": 0}, "nominal_atomic_percent": {"Al": 22.79, "La": 12.97, "Si": 3.54, "O": 60.71}, "method": "One small cell of this glass, which a learned potential quenched from the melt. r²SCAN in the DFT code relaxed the atoms without spin, in a cell whose volume the potential had set, and HSE06 was run on the result. A gap lies between a cell's highest filled and lowest empty levels at Γ, so tail and defect states count. The formation energy is from the elements' crystals and O₂ and N₂ molecules, with no correction. The quench is many orders of magnitude faster than any real melt's, and the glass has no hydrogen or pores, so a deposited film may be denser or lighter. This composition may crystallise or unmix when it is really melted.", "check_against_measurements": "None of these values has been checked against measurements.", "atoms_in_the_cell": {"Al": 18, "La": 10, "O": 48, "Si": 3}, "shows_crystalline_order": false, "formation_energy_ev_per_atom": -3.328, "r2scan_gap_ev": 4.278, "hse06_gap_ev": 5.323, "relaxation": {"converged": true, "steps": 7, "energy_change_ev": -0.091, "largest_force_left_ev_per_angstrom": 0.028}, "structure_from_the_learned_potential": {"cubic_cell_side_angstrom": 10.284, "positions_angstrom": {"Al": [[1.33, 5.805, 1.219], [9.246, 4.819, 1.598], [0.782, 0.333, 0.031], [9.57, 6.757, 6.929], [9.354, 2.762, 6.757], [2.765, 2.052, 8.535], [0.813, 4.837, 8.804], [3.487, 3.746, 2.714], [6.164, 1.923, 1.569], [6.384, 3.085, 5.254], [8.228, 4.846, 4.379], [7.694, 10.11, 3.415], [3.096, 6.713, 3.74], [4.902, 7.576, 1.378], [2.316, 6.947, 6.855], [6.098, 7.361, 4.212], [2.164, 7.986, 9.651], [6.296, 4.904, 2.286]], "La": [[5.084, 10.113, 9.7], [4.035, 4.495, 9.91], [3.119, 0.149, 2.911], [8.574, 8.206, 0.339], [7.797, 4.578, 8.989], [2.484, 3.698, 5.747], [7.64, 9.711, 6.532], [10.239, 7.82, 3.78], [1.391, 10.063, 6.386], [10.128, 1.629, 3.342]], "O": [[9.793, 8.468, 6.451], [3.599, 10.089, 5.234], [8.855, 9.173, 2.474], [0.05, 4.558, 0.197], [5.744, 1.474, 5.391], [2.196, 7.32, 5.147], [8.051, 3.505, 5.79], [7.441, 1.343, 2.593], [9.438, 4.14, 3.207], [1.891, 6.21, 9.818], [6.938, 1.937, 10.139], [2.489, 4.435, 1.455], [9.057, 6.092, 5.356], [6.704, 3.941, 3.78], [4.572, 7.642, 3.215], [6.761, 8.959, 4.385], [0.732, 8.845, 10.207], [8.401, 1.65, 7.827], [7.142, 6.237, 3.324], [3.513, 5.023, 3.967], [1.934, 6.962, 2.47], [7.596, 4.646, 1.06], [6.299, 8.406, 0.771], [5.208, 4.021, 6.161], [8.659, 0.491, 4.796], [4.147, 2.164, 9.548], [9.411, 0.894, 10.259], [3.54, 5.724, 7.005], [1.04, 9.929, 4.102], [5.313, 10.113, 7.313], [5.139, 5.858, 1.263], [1.35, 0.889, 1.576], [0.881, 6.024, 7.34], [0.492, 2.235, 5.86], [3.607, 8.327, 0.367], [2.156, 3.703, 8.422], [5.113, 3.404, 1.887], [9.762, 3.97, 7.948], [7.526, 9.862, 9.038], [2.461, 8.313, 7.927], [9.88, 6.468, 1.696], [5.748, 6.699, 5.816], [1.627, 0.799, 8.835], [5.752, 5.446, 8.285], [4.974, 0.644, 1.596], [2.803, 2.441, 3.683], [3.394, 1.704, 6.872], [8.653, 6.65, 8.443]], "Si": [[4.546, 0.69, 6.179], [8.11, 1.075, 9.356], [5.148, 5.536, 6.766]]}}, "structure_relaxed_by_dft": {"cubic_cell_side_angstrom": 10.284, "positions_angstrom": {"Al": [[1.333, 5.812, 1.237], [9.234, 4.819, 1.585], [0.797, 0.347, 0.047], [9.576, 6.74, 6.929], [9.35, 2.754, 6.735], [2.762, 2.069, 8.557], [0.794, 4.832, 8.797], [3.479, 3.736, 2.697], [6.159, 1.925, 1.566], [6.371, 3.079, 5.236], [8.225, 4.836, 4.371], [7.686, 10.118, 3.428], [3.11, 6.714, 3.748], [4.894, 7.589, 1.381], [2.331, 6.949, 6.866], [6.102, 7.359, 4.193], [2.148, 7.991, 9.665], [6.278, 4.915, 2.279]], "La": [[5.12, 10.113, 9.72], [4.024, 4.527, 9.892], [3.135, 0.095, 2.937], [8.587, 8.188, 0.359], [7.814, 4.545, 8.98], [2.505, 3.695, 5.734], [7.614, 9.698, 6.54], [10.235, 7.819, 3.804], [1.382, 10.084, 6.402], [10.124, 1.595, 3.291]], "O": [[9.796, 8.452, 6.436], [3.584, 10.073, 5.269], [8.88, 9.211, 2.482], [10.281, 4.537, 0.165], [5.697, 1.483, 5.372], [2.207, 7.304, 5.156], [8.032, 3.498, 5.792], [7.446, 1.343, 2.583], [9.424, 4.122, 3.187], [1.871, 6.215, 9.837], [6.951, 1.925, 10.134], [2.449, 4.408, 1.456], [9.066, 6.075, 5.35], [6.694, 3.949, 3.772], [4.572, 7.661, 3.213], [6.766, 8.951, 4.381], [0.719, 8.861, 10.207], [8.434, 1.632, 7.836], [7.146, 6.244, 3.303], [3.524, 5.022, 3.94], [1.948, 6.963, 2.482], [7.582, 4.66, 1.05], [6.299, 8.421, 0.797], [5.185, 4.021, 6.131], [8.627, 0.489, 4.826], [4.157, 2.215, 9.541], [9.429, 0.937, 0.005], [3.565, 5.733, 7.016], [1.034, 9.948, 4.132], [5.309, 10.14, 7.325], [5.114, 5.873, 1.272], [1.394, 0.885, 1.588], [0.897, 6.017, 7.333], [0.484, 2.227, 5.836], [3.606, 8.346, 0.372], [2.149, 3.71, 8.42], [5.113, 3.412, 1.859], [9.754, 3.983, 7.901], [7.559, 9.854, 9.061], [2.452, 8.31, 7.943], [9.893, 6.46, 1.695], [5.767, 6.677, 5.79], [1.644, 0.798, 8.849], [5.791, 5.418, 8.25], [4.946, 0.662, 1.592], [2.82, 2.445, 3.701], [3.371, 1.709, 6.884], [8.676, 6.631, 8.458]], "Si": [[4.529, 0.701, 6.195], [8.134, 1.069, 9.369], [5.163, 5.529, 6.754]]}}, "run_times": ["a learned potential's quench at 7 K/ps in LAMMPS, 4 melts to a run, 4 runs (397 to 402 atoms): 3,218 to 4,035 s each on 4 vCPUs (AMD EPYC).", "a learned potential's quench of 6 small cells in LAMMPS (79 atoms): 164 s on 4 vCPUs (AMD EPYC).", "r²SCAN relaxation, 6 runs (79 to 81 atoms): 38 to 178 s each on 16 vCPUs (Intel Xeon).", "r²SCAN single point, 6 runs (79 to 81 atoms): 9 to 16 s each on 16 vCPUs (Intel Xeon).", "HSE06 single point, 6 runs (79 to 81 atoms): 18 to 21 s each on 16 vCPUs (Intel Xeon)."]}